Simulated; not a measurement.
{"formula": "YPdSi2", "space_group": "Pnma", "property": "plasma frequency and Fermi velocity", "method": {"name": "r²SCAN", "program": "The DFT code and BoltzTraP2 26.3.1", "known_error": "In our tests on 28 metals, its plasma frequencies missed the measured ones by 13% in the median and were mostly too high, most of all in the magnets Fe and FeSn, at 1.7 and 2.6 times the measured."}, "notes": ["BoltzTraP2 interpolated the bands from 340 irreducible k-points. The sums over the Fermi surface are at 300 K, without spin–orbit coupling. The plasma frequency is Drude's, unscreened. All electrons are taken to have one mean free path λ, which isn't calculated. Correlations that make electrons heavier are left out."], "values": {"plasma_frequency_eV": 3.47, "rms_fermi_velocity_1e5_m_per_s": 5.23, "resistivity_times_mean_free_path_1e-16_ohm_m2": 22.6, "lowest_plasma_frequency_eV": 2.96, "highest_plasma_frequency_eV": 3.95, "resistivity_times_mean_free_path_along_best_axis_1e-16_ohm_m2": 18.3, "resistivity_times_mean_free_path_along_worst_axis_1e-16_ohm_m2": 26.3}, "structure": {"cell": {"a": 7.206, "b": 3.913, "c": 10.024}, "sites": [["Y", "4c", 0.1372, 0.25, 0.1302], ["Pd", "4c", 0.0013, 0.25, 0.6176], ["Si", "4c", 0.1647, 0.25, 0.823], ["Si", "4c", 0.2186, 0.25, 0.4311]], "relaxed_in": "r²SCAN", "starting_structure": "a guess, made by putting other elements into another crystal's structure, and relaxing or resizing it with learned potentials"}, "ground_state": {"method": "r²SCAN", "program": "dft", "energy_above_hull_meV_per_atom": 0, "magnetic_order": "none"}, "notes_on_the_results": {"notes": ["The plasma frequency is 3.95 eV along b, 3.44 along a and 2.96 along c, with a root mean square of 3.47. On their own k-mesh, these sums have 0.30 states per eV and atom at the Fermi level.", "The resistivity times λ is 18.3 × 10⁻¹⁶ Ω m² along b, 25.0 along a and 26.3 along c, with a harmonic mean of 22.6."]}, "run_times": {"this_property": ["r²SCAN single point with band energies, 5 runs (16 atoms, 168 k-points): from 14 s (bands at 60 k-points) to 23 s (bands at 320 k-points) on 16 vCPUs (AMD EPYC), summing to 93 s.", "BoltzTraP2, band interpolation and Boltzmann transport, 3 runs (16 atoms, 5 bands): from 3 s (60 irreducible k-points) to 3 s (340 irreducible k-points) on 4 vCPUs (AMD EPYC), summing to 9 s.", "Together these used 25 vCPU-minutes."]}}